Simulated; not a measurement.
{"material": "F-43m GaN(110) on Pnma SnSe(100)", "family": "junctions of semiconductors and insulators", "design": {"substrate": "SnSe", "film": "GaN F-43m", "fit": 1}, "method": "One abrupt interface between two stoichiometric slabs in vacuum, at 0 K, with the film strained to the substrate. Indices are on the axes of each space group's standard setting. Each crystal was relaxed beforehand in r²SCAN+rVV10 in VASP. The learned potential PET-MAD ranked its faces and endings, and with D3 chose the arrangement, and but for magnetic metals and some other magnets set the film's thinning and inner displacements and each slab's far face, which DFT holds as they are. r²SCAN+rVV10 in our DFT code (PAW, 480 eV, dipole correction) relaxed up to 6 Å on each side of the interface, and the same atoms of each slab alone, for up to three pairs of endings. The values are those of the pair with the highest work of separation less the cost of its two cuts, which is the potential's less what the bare slabs gain in DFT. Band edges are those of the unstrained bulk crystals in HSE06, plus any spin–orbit shift from r²SCAN in VASP, lined up by the atoms' potentials in each slab's middle, and followed to the interface along any field there.", "check_against_measurements": {"summary": "The valence offsets were compared with published measurements on 103 pairs, whatever face was measured, and the conduction offsets on 40, many of them derived from measured gaps. They were 0.91 and 0.93 eV off (root mean square). Half of the valence offsets were within 0.38 eV, but 19 missed by over 1 eV, and the worst by 3.9 eV. Sorted afterwards, those with a face that is said to be made neutral by a partly filled plane, or with a warning of a field, did no better than predicting no change, and those with a gap of over 6 eV were about 1.2 eV off. The work and the dipole are unchecked. About a fifth of the library was added after this comparison: most of its magnets, ordered alloys and semimetals, every crystal of over 24 atoms, and those with Pr, Nd or a noble gas.", "properties": {"valence offset": {"bar": "missed, with a mean error in a change of 0.92 eV, against a bar of 0.35 and 1.76 for predicting no change", "least_change_taken_as_resolved": "0.95 eV"}, "conduction offset": {"bar": "missed, with a mean error in a change of 0.70 eV, against a bar of 0.35 and 1.42 for predicting no change", "least_change_taken_as_resolved": "0.95 eV"}}}, "known_limit": "Our DFT code often warns that a k-mesh, which is shifted off Γ, lacks the crystal's symmetry. For 107 bulk crystals with that warning, the HSE06 gaps were within 0.1 eV of VASP's. Its effect on the slabs is untested.", "warnings": ["Nothing tests how far the two crystals would react in time, or whether this interface could be grown. Other faces, endings or oxygen contents can give very different values."], "substrate": {"formula": "SnSe", "space_group": "Pnma", "lattice_lengths_A": [11.486, 4.112, 4.608], "face": "(100)", "cells_in_the_ending": 1, "outer_planes_before_relaxing": "Sn, Se at 0.3 Å, Se at 2.7 Å", "on_the_relaxed_bare_face": "each element's outermost atom lies at a depth of 0.0 Å for Sn and 0.3 Å for Se", "hse06_gap_eV": 0.98, "r2scan_rvv10_gap_without_spin_orbit_coupling_eV": 0.84, "spin_orbit_coupling_included": true, "bare_ionisation_energy_eV": 4.73, "bare_electron_affinity_eV": 3.75}, "film": {"formula": "GaN", "space_group": "F-43m", "lattice_lengths_A": [4.497, 4.497, 4.497], "face": "(110)", "cells_in_the_ending": 1, "outer_planes_before_relaxing": "GaN, GaN at 1.6 Å", "on_the_relaxed_bare_face": "each element's outermost atom lies at a depth of 0.0 Å for N and 0.2 Å for Ga", "note": "The lattice lengths are the unstrained crystal's, and the bare levels the strained film's.", "hse06_gap_eV": 3.0, "r2scan_rvv10_gap_without_spin_orbit_coupling_eV": 2.14, "spin_orbit_coupling_included": true, "bare_ionisation_energy_eV": 6.71, "bare_electron_affinity_eV": 3.71}, "fit": "4 cells of GaN(110) on 3 of SnSe(100), with [001] along [001], in 56.8 Å² and 144 atoms; the film is strained by +2.5% and −3.0% in the plane and −0.5% along its normal", "values": {"valence_offset_eV": -1.48, "conduction_offset_eV": 0.54, "work_of_separation_J_per_m2": 0.89, "shortest_distance_across_A": 2.32, "interface_dipole_eV": 0.5, "alignment": "straddling (type I), with the lower conduction edge in SnSe and the higher valence edge in SnSe"}, "standard_errors": {}, "definitions": {"valence_offset_eV": "The film's valence edge less the substrate's.", "conduction_offset_eV": "The film's conduction edge less the substrate's.", "work_of_separation_J_per_m2": "The energy to part the interface into two relaxed slabs, with the film still strained.", "shortest_distance_across_A": "The shortest distance between an atom of the substrate and one of the film.", "interface_dipole_eV": "How far joining raises the film's levels against the substrate's, from where a common vacuum level puts them."}, "search": ["the learned potential PET-MAD, with D3's dispersion, relaxed 32 placings, and has a work of separation of 0.93 J/m² for this one", "SnSe ends, before relaxing and in one cell of its face, in Sn, Se at 0.3 Å, Se at 2.7 Å", "GaN ends, before relaxing and in one cell of its face, in GaN, GaN at 1.6 Å"], "other_endings": [], "bonding": "shortest distance across 2.32 Å (N–Sn, the film's atom first); contacts within 1.17 times their covalent radii and 0.7 Å of both atoms' shortest: N–Sn 3.5 per nm² at 2.32 Å, Ga–Se 5.3 per nm² at 2.48–2.49 Å, Ga–Sn 1.8 per nm² at 2.86 Å", "structure": {"cell_A": [[0.0, 4.608, 0.0], [-12.337, 0.0, 0.0], [0.0, 0.0, 53.76]], "symbols": "Sn Se Se Sn Sn Se Se Sn Sn Se Se Sn Sn Se Se Sn Sn Se Se Sn Sn Se Se Sn Sn Se Se Sn Sn Se Se Sn Sn Se Se Sn Sn Se Se Sn Sn Se Se Sn Sn Se Se Sn Ga N Ga N Ga N Ga N Ga N Ga N Ga N Ga N Ga N Ga N Ga N Ga N Ga N Ga N Ga N Ga N Ga N Ga N Ga N Ga N Ga N Ga N Ga N Ga N Ga N Ga N Ga N Ga N Ga N Ga N Ga N Ga N Ga N Ga N Ga N Ga N Ga N Ga N Ga N Ga N Ga N Ga N Ga N Ga N Ga N Ga N Ga N Ga N", "substrate_atoms": 48, "positions_from_the_learned_potential_A": [[-5.16, 4.13, 6.8], [-7.21, 2.27, 7.1], [-5.16, 4.58, 9.5], [-7.21, 1.81, 9.8], [-5.14, 2.87, 12.56], [-7.2, 0.09, 12.9], [-5.14, 2.39, 15.29], [-7.2, 0.56, 15.62], [-5.14, 4.04, 18.3], [-7.2, 2.22, 18.64], [-5.14, 4.52, 21.03], [-7.2, 1.74, 21.36], [-5.11, 3.32, 24.07], [-7.2, 0.45, 24.23], [-5.33, 2.71, 27.36], [-7.32, 0.73, 27.28], [-1.04, 4.13, 6.8], [-3.1, 2.27, 7.1], [-1.05, 4.58, 9.5], [-3.1, 1.81, 9.8], [-1.03, 2.87, 12.56], [-3.08, 0.09, 12.9], [-1.03, 2.39, 15.29], [-3.08, 0.56, 15.62], [-1.03, 4.04, 18.3], [-3.08, 2.22, 18.64], [-1.03, 4.52, 21.03], [-3.08, 1.74, 21.36], [-1.02, 3.32, 24.06], [-3.07, 0.43, 24.45], [-0.8, 2.71, 27.37], [-3.07, 0.8, 27.73], [-9.27, 4.13, 6.8], [-11.32, 2.27, 7.1], [-9.27, 4.58, 9.5], [-11.33, 1.81, 9.8], [-9.25, 2.87, 12.56], [-11.31, 0.09, 12.9], [-9.25, 2.39, 15.29], [-11.31, 0.56, 15.62], [-9.25, 4.04, 18.3], [-11.31, 2.22, 18.64], [-9.25, 4.52, 21.03], [-11.31, 1.74, 21.36], [-9.24, 3.32, 23.79], [-11.28, 0.45, 24.23], [-9.23, 2.76, 27.19], [-11.15, 0.72, 27.28], [-7.69, 1.5, 46.72], [-9.23, 2.45, 46.96], [-6.15, 3.6, 45.41], [-7.69, 0.14, 45.37], [-7.69, 1.29, 43.76], [-6.15, 2.46, 43.79], [-6.15, 3.59, 42.21], [-7.69, 0.15, 42.21], [-7.69, 1.28, 40.63], [-6.15, 2.45, 40.63], [-9.24, 3.59, 39.04], [-7.69, 0.15, 39.04], [-7.69, 1.28, 37.46], [-9.24, 2.45, 37.46], [-6.15, 3.59, 35.88], [-7.69, 0.15, 35.88], [-7.7, 1.28, 34.29], [-6.16, 2.45, 34.29], [-6.17, 3.59, 32.72], [-7.7, 0.17, 32.67], [-7.68, 1.3, 31.06], [-6.14, 2.47, 31.11], [-6.04, 3.65, 29.57], [-7.63, 0.13, 29.5], [-10.78, 1.5, 46.72], [-12.32, 2.45, 46.96], [-9.23, 3.6, 45.41], [-10.78, 0.14, 45.37], [-10.78, 1.29, 43.76], [-9.24, 2.46, 43.79], [-9.24, 3.59, 42.21], [-10.78, 0.15, 42.21], [-10.78, 1.28, 40.63], [-9.24, 2.45, 40.63], [-12.32, 3.59, 39.04], [-10.78, 0.15, 39.04], [-10.78, 1.28, 37.46], [-12.32, 2.45, 37.46], [-9.24, 3.59, 35.88], [-10.78, 0.15, 35.88], [-10.77, 1.28, 34.29], [-9.24, 2.46, 34.27], [-9.24, 3.59, 32.68], [-10.77, 0.17, 32.67], [-10.79, 1.3, 31.06], [-9.23, 2.46, 31.05], [-9.23, 3.67, 29.53], [-10.84, 0.13, 29.5], [-1.52, 1.5, 46.72], [-3.07, 2.45, 46.96], [-12.32, 3.6, 45.41], [-1.52, 0.14, 45.37], [-1.53, 1.29, 43.76], [-12.32, 2.46, 43.79], [-12.32, 3.59, 42.21], [-1.53, 0.15, 42.21], [-1.53, 1.28, 40.63], [-12.32, 2.45, 40.63], [-3.07, 3.59, 39.04], [-1.53, 0.15, 39.04], [-1.53, 1.28, 37.46], [-3.07, 2.45, 37.46], [-12.32, 3.59, 35.88], [-1.53, 0.15, 35.88], [-1.51, 1.29, 34.33], [-12.31, 2.45, 34.29], [-12.3, 3.59, 32.72], [-1.51, 0.14, 32.77], [-1.5, 1.29, 31.21], [-12.33, 2.47, 31.11], [-0.09, 3.65, 29.57], [-1.62, 0.18, 29.66], [-4.61, 1.5, 46.72], [-6.15, 2.45, 46.96], [-3.07, 3.6, 45.41], [-4.61, 0.14, 45.37], [-4.61, 1.29, 43.76], [-3.07, 2.46, 43.79], [-3.07, 3.59, 42.21], [-4.61, 0.15, 42.21], [-4.61, 1.28, 40.63], [-3.07, 2.45, 40.63], [-6.15, 3.59, 39.04], [-4.61, 0.15, 39.04], [-4.61, 1.28, 37.46], [-6.15, 2.45, 37.46], [-3.07, 3.59, 35.88], [-4.61, 0.15, 35.88], [-4.63, 1.29, 34.33], [-3.07, 2.43, 34.35], [-3.07, 3.61, 32.87], [-4.62, 0.14, 32.77], [-4.64, 1.29, 31.21], [-3.07, 2.39, 31.33], [-3.06, 3.71, 30.07], [-4.51, 0.18, 29.65]], "relaxed_positions_A": [[-5.16, 4.13, 6.8], [-7.21, 2.27, 7.1], [-5.16, 4.58, 9.5], [-7.21, 1.81, 9.8], [-5.14, 2.87, 12.56], [-7.2, 0.09, 12.9], [-5.14, 2.39, 15.29], [-7.2, 0.56, 15.62], [-5.14, 4.04, 18.3], [-7.2, 2.22, 18.64], [-5.14, 4.52, 21.03], [-7.2, 1.74, 21.36], [-5.11, 3.29, 23.91], [-7.19, 0.38, 24.21], [-5.3, 2.67, 27.42], [-7.29, 0.7, 27.31], [-1.04, 4.13, 6.8], [-3.1, 2.27, 7.1], [-1.05, 4.58, 9.5], [-3.1, 1.81, 9.8], [-1.03, 2.87, 12.56], [-3.08, 0.09, 12.9], [-1.03, 2.39, 15.29], [-3.08, 0.56, 15.62], [-1.03, 4.04, 18.3], [-3.08, 2.22, 18.64], [-1.03, 4.52, 21.03], [-3.08, 1.74, 21.36], [-1.04, 3.3, 23.9], [-3.08, 0.37, 24.41], [-0.83, 2.67, 27.42], [-3.06, 0.75, 27.73], [-9.27, 4.13, 6.8], [-11.32, 2.27, 7.1], [-9.27, 4.58, 9.5], [-11.33, 1.81, 9.8], [-9.25, 2.87, 12.56], [-11.31, 0.09, 12.9], [-9.25, 2.39, 15.29], [-11.31, 0.56, 15.62], [-9.25, 4.04, 18.3], [-11.31, 2.22, 18.64], [-9.25, 4.52, 21.03], [-11.31, 1.74, 21.36], [-9.25, 3.29, 23.8], [-11.3, 0.38, 24.21], [-9.24, 2.7, 27.24], [-11.18, 0.7, 27.31], [-7.69, 1.49, 46.74], [-9.23, 2.44, 46.99], [-6.15, 3.59, 45.44], [-7.69, 0.13, 45.39], [-7.69, 1.29, 43.79], [-6.15, 2.46, 43.82], [-6.15, 3.58, 42.23], [-7.69, 0.14, 42.23], [-7.69, 1.28, 40.65], [-6.15, 2.45, 40.65], [-9.23, 3.58, 39.07], [-7.69, 0.14, 39.07], [-7.69, 1.28, 37.49], [-9.23, 2.45, 37.49], [-6.15, 3.58, 35.9], [-7.69, 0.14, 35.9], [-7.7, 1.27, 34.3], [-6.16, 2.45, 34.32], [-6.17, 3.58, 32.74], [-7.7, 0.16, 32.7], [-7.68, 1.28, 31.07], [-6.14, 2.45, 31.14], [-6.04, 3.63, 29.59], [-7.63, 0.11, 29.52], [-10.78, 1.49, 46.74], [-12.32, 2.44, 46.99], [-9.23, 3.59, 45.44], [-10.78, 0.13, 45.39], [-10.78, 1.29, 43.79], [-9.23, 2.46, 43.82], [-9.23, 3.58, 42.23], [-10.78, 0.14, 42.23], [-10.78, 1.28, 40.65], [-9.23, 2.45, 40.65], [-12.32, 3.58, 39.07], [-10.78, 0.14, 39.07], [-10.78, 1.28, 37.49], [-12.32, 2.45, 37.49], [-9.23, 3.58, 35.9], [-10.78, 0.14, 35.9], [-10.77, 1.27, 34.3], [-9.23, 2.46, 34.29], [-9.23, 3.58, 32.69], [-10.77, 0.16, 32.7], [-10.79, 1.28, 31.07], [-9.23, 2.44, 31.07], [-9.24, 3.65, 29.53], [-10.84, 0.11, 29.52], [-1.52, 1.49, 46.74], [-3.06, 2.44, 46.99], [-12.32, 3.59, 45.44], [-1.52, 0.13, 45.39], [-1.52, 1.29, 43.79], [-12.32, 2.46, 43.82], [-12.32, 3.58, 42.23], [-1.52, 0.14, 42.23], [-1.52, 1.28, 40.65], [-12.32, 2.45, 40.65], [-3.07, 3.58, 39.07], [-1.52, 0.14, 39.07], [-1.52, 1.28, 37.49], [-3.07, 2.45, 37.49], [-12.32, 3.58, 35.9], [-1.52, 0.14, 35.9], [-1.5, 1.28, 34.35], [-12.31, 2.45, 34.32], [-12.3, 3.58, 32.74], [-1.51, 0.13, 32.8], [-1.5, 1.28, 31.22], [-12.33, 2.45, 31.14], [-0.1, 3.63, 29.59], [-1.62, 0.16, 29.69], [-4.61, 1.49, 46.74], [-6.15, 2.44, 46.99], [-3.06, 3.59, 45.44], [-4.61, 0.13, 45.39], [-4.61, 1.29, 43.79], [-3.07, 2.46, 43.82], [-3.07, 3.58, 42.23], [-4.61, 0.14, 42.23], [-4.61, 1.28, 40.65], [-3.07, 2.45, 40.65], [-6.15, 3.58, 39.07], [-4.61, 0.14, 39.07], [-4.61, 1.28, 37.49], [-6.15, 2.45, 37.49], [-3.07, 3.58, 35.9], [-4.61, 0.14, 35.9], [-4.63, 1.28, 34.35], [-3.07, 2.42, 34.37], [-3.07, 3.6, 32.87], [-4.62, 0.13, 32.8], [-4.63, 1.28, 31.22], [-3.07, 2.38, 31.34], [-3.07, 3.68, 30.04], [-4.51, 0.16, 29.68]], "largest_force_eV_per_A": 0.069}, "run_times": ["structure search with the learned potential PET-MAD and D3 (144 atoms): 277 s on 16 vCPUs (Intel Xeon).", "r²SCAN+rVV10 potentials and edges of a bulk crystal in our DFT code, 2 runs (2 to 8 atoms): 6 to 18 s each on 16 vCPUs (AMD EPYC).", "HSE06 band edges of a bulk crystal in our DFT code, 2 runs (2 to 8 atoms): 4 to 15 s each on 16 vCPUs (AMD EPYC).", "r²SCAN+rVV10 relaxation of a slab in our DFT code, 3 runs (48 to 144 atoms): 63 to 1,813 s each on 16 vCPUs (Intel Xeon).", "r²SCAN+rVV10 single point of a slab in our DFT code, 3 runs (48 to 144 atoms): 49 to 392 s each on 16 vCPUs (Intel Xeon)."]}